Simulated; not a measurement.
{"reaction": "Ir(MeCp)(chd) + F → Ir(cyclo[CH2CHCHCHCHCH])(MeCp) + HF", "what": "Abstraction in the gas: F takes H from C.", "abbreviations": {"MeCp": "methylcyclopentadienyl, C6H7", "chd": "1,3-cyclohexadiene, C6H8"}, "about": "One reaction of two uncharged molecules in the gas. The first is a precursor for atomic layer or chemical vapour deposition, a fragment of one or the product of its earlier exchanges, and the other a co-reactant, etchant, by-product or radical that it may meet. Such reactions run where doses overlap, and are only analogues of those on a surface. The reaction was listed by rule, so the same pair may react faster in another way, and its molecules may never have been made. Each is taken as a monomer, though some, such as BH3 and many of Al's, dimerise. Formulas show which atoms are joined, and no multiple bonds.", "method": {"program": "PySCF 2.15.1, in Gaussian basis sets with density fitting. Elements beyond Kr have scalar-relativistic core potentials, and lighter ones no relativity.", "search": "The learned potential OrbMol-v2 searched each molecule's shapes, conformers and spins. It sought the path from random guesses with the bonds half made, and by drawing the free molecules together, and followed each saddle down on both sides. Isomers of one complex are taken to interconvert freely.", "structures": "The lowest few forms of each molecule and the lowest path's saddles were relaxed in ωB97X-D3(BJ), in def2-TZVP with def2-SVP on C and H. So were that path's intermediates, and the reactants' complex and the deepest one where the potential binds them by over 34 kJ/mol, in one whole spin. That functional also gave the harmonic vibrations (by finite differences), the dipoles, the Mayer bond orders and the Hirshfeld charges, whose free atoms are spherical, spin-restricted Hartree–Fock ones.", "energies": "Single points on those structures in def2-TZVPD, with no counterpoise correction. ωB97M-V is the main method, and each molecule has the spin that is lowest in it. Open shells are unrestricted, and so is a singlet saddle, pair's complex or molecule with a partly filled d shell, where ωB97X-D3(BJ) finds that lower. Those states were tested for stability only in that functional, from which the others start. The d⁰ molecules of Cr, Ru and Os were tested too, unless a doubt says otherwise, but are taken as open shells only where all four functionals prefer that by 8 kJ/mol or more, since exact exchange favours it. Other singlet molecules are restricted and untested. r²SCAN has no exact exchange, and usually puts barriers too low. Spin–orbit coupling is left out, but for the levels of free O, OH and halogen atoms, which are from separate first-order PBE0 runs in our DFT code.", "thermal_terms": "Ideal gases at 1 bar, of rigid rotors with unscaled harmonic vibrations, each in one conformer. The entropy of modes under about 100 cm⁻¹ is damped by Grimme's formula. All the methods share these terms.", "rates": "Transition-state theory from the free reactants over each saddle, with Eckart's tunnelling. That is in series with their meeting, as hard spheres 5 Å across, and with the products' parting, by detailed balance with such a meeting (or for a single product, with its falling apart at kT/h). They're forward rates, in the limit of high pressure, with any complex in a steady state. An error of 10 kJ/mol changes one eightfold at 300 °C. The shared entropies' error can be tenfold too, and isn't in the spread."}, "known_errors": ["Against measurements on small molecules, ωB97M-V missed three of our five marks. Its reaction enthalpies are off by 7 kJ/mol on average (8%) in 27 cases with no transition metal, which passed, and by 20 (24%) in 14 with one, which missed. Its 16 rates of abstraction are off threefold on average, which passed. Its 12 other rates are off twentyfold, and their changes between like cases by 106%, which missed. The worst are its only two of transition metals: Ti(NMe2)4 with NH3 is ten million times too slow, for no known reason, and Fe(CO)4 with H2, which changes spin, 20,000 times too fast. Its 20 activation energies are off by 7 kJ/mol (42%), which missed. In that order CCSD(T), which lacks that Ti case, is off by 6%, 16%, elevenfold, eightfold and 21%. Four more cases have no calculated rate. Nearly all the rates are of silanes and germanes, and none is of Mo, W, Ru, Rh or Ir, nor of an exchange between centres, a silylation, an addition to an oxo or a transfer of O.", "In 47 random cases with a rate, most of them small, a separate search from other random starts gave one over ten times higher in 1 (2%), by 300,000 times, and over ten times lower in 2.", "DFT refines only the potential's lowest saddle for a stage, unless that fails. "], "molecules": {"Ir(MeCp)(chd)": {"spin": "singlet", "reacting_bonds": ["C–H 1.11 Å, order 0.93"], "charges_e": ["Ir +0.15", "C -0.08"], "dipole_D": 1.13, "symmetry_number": 1}, "F": {"spin": "doublet", "dipole_D": 0.0, "symmetry_number": 1}, "Ir(cyclo[CH2CHCHCHCHCH])(MeCp)": {"spin": "doublet", "charges_e": ["Ir +0.15"], "dipole_D": 1.34, "symmetry_number": 1}, "HF": {"spin": "singlet", "reacting_bonds": ["F–H 0.93 Å, order 0.97"], "charges_e": ["F -0.22"], "dipole_D": 1.9, "symmetry_number": 1}}, "reaction_enthalpy_at_298_K_kJ_mol": {"ωB97M-V": -184.3, "PW6B95-D3(BJ)": -192.6, "PBE0-D3(BJ)": -187.9, "r²SCAN-D4": -202.8, "range": "18.5 kJ/mol, 10% of their mean size", "signs": "agree"}, "of_which_zero_point_kJ_mol": -13.7, "reaction_entropy_at_298_K_J_mol_K": 24.5, "ωB97M-V_reaction_free_energy_at_1_bar_kJ_mol": {"100 °C": -193.6, "200 °C": -196.4, "300 °C": -199.4, "400 °C": -202.5}, "paths": [{"whole_spin": "doublet", "tries": 192, "path": "The lowest that one search found. A lower one may exist.", "another_search": "Those tries were in two searches, and the other's path is 0.0 powers of ten slower at 300 °C in ωB97M-V.", "stages": [{"no_barrier": "On the potential the free reactants can fall together into the products' complex with no barrier. ωB97X-D3(BJ) single points at 18 places on that approach, from -55 to -187 kJ/mol over those molecules in their lowest spins, show none over 4 kJ/mol, though one between two of them wouldn't show, and that functional and basis tend to bind more than ωB97M-V does."}], "lowest_complexes_found": [{"what": "the reactants' complex", "enthalpy_over_the_free_reactants_at_298_K_kJ_mol": {"ωB97M-V": -218.4, "PW6B95-D3(BJ)": -214.7, "PBE0-D3(BJ)": -209.4, "r²SCAN-D4": -242.1, "range": "32.7 kJ/mol, 15% of their mean size", "signs": "agree"}, "entropy_at_298_K_J_mol_K": -107.8, "parting": ["C–H 1.10 Å, order 0.92"], "forming": ["F–H 2.20 Å, order 0.00"], "other_bonds_between_the_two": ["Ir–F 1.97 Å, order 0.63"], "charge_on_the_first_reactants_atoms_e": 0.31, "spin_on_them": 0.93}]}], "rates": {"no_saddle": "The methods enter only by the reaction's free energy, so their agreement says nothing of the rate's error.", "°C": [100, 200, 300, 400], "log10_rate_constant_cm3_per_molecule_and_s": {"hard spheres": [-9.3, -9.2, -9.2, -9.2]}, "ωB97M-V_log10_chance_per_collision": [0.0, 0.0, 0.0, 0.0], "ωB97M-V_limited_at_300_°C_by": "the reactants' meeting, so this is only a ceiling, and the need to line up can make the real rate far lower"}, "run_times": ["search over shapes, conformers and spins, with the learned potential OrbMol-v2, 2 runs (27 to 28 atoms): 219 to 221 s each on 16 vCPUs (AMD EPYC).", "ωB97X-D3(BJ) relaxations and vibrations, and single points in four functionals, in PySCF, 2 runs (27 to 28 atoms): 4,936 to 8,792 s each on 8 vCPUs (Intel Xeon).", "ωB97X-D3(BJ) relaxations and vibrations, and single points in four functionals, in PySCF, 2 runs (1 to 2 atoms): 7 to 10 s each on 4 vCPUs (AMD EPYC, Intel Xeon).", "search over shapes, conformers and spins, with the learned potential OrbMol-v2 (2 atoms): 12 s on 4 vCPUs (AMD EPYC).", "search for a reaction's path, with the learned potential OrbMol-v2, 2 runs (29 atoms): 739 to 964 s each on 16 vCPUs (Intel Xeon).", "ωB97X-D3(BJ) saddle search and vibrations, and single points in four functionals, in PySCF (29 atoms): 6,785 s on 16 vCPUs (AMD EPYC).", "ωB97X-D3(BJ) relaxation of a complex, its vibrations, and single points in four functionals, in PySCF, 2 runs (29 atoms): 5,278 to 5,677 s each on 16 vCPUs (AMD EPYC).", "ωB97X-D3(BJ) single points along a path, in PySCF (29 atoms): 3,570 s on 16 vCPUs (AMD EPYC)."]}